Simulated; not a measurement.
{"property": "segregation of a dopant, solute or vacancy to a planar fault", "host": "SiC", "host_structure": "6H", "fault": "single Shockley stacking fault (4,2) on (0 0 0 1)", "guest": "S on a site of C, neutral", "series": ["Guests on sites of C at the single Shockley stacking fault (4,2) on (0 0 0 1) in 6H-SiC"], "definition": "A segregation energy is that of the cell with the guest at a site, less that with it at the reference, 14.2 Å from the fault's middle. A negative one means that the fault binds the guest. The fault's numbers are Zhdanov's, counted towards the Si face. The record is for this charge alone, which needn't be the stable one. The perfect crystal has three unlike sites, of which two were tried far from the fault, and the reference is the lower, which is hexagonal. Far from the fault the cubic one lies 0.022 eV higher in r²SCAN, and that much of such a site's energy isn't the fault's doing.", "method": "r²SCAN, with plane waves and PAW, in a fixed periodic cell of 288 sites, in which the faults lie 30 Å apart and the guest 10.7 Å from its images. The learned potential PET-MAD, which knows no charge, relaxed 24 starts, with the guest or its neighbours pushed off each site. r²SCAN relaxed every atom, from each ideal site, and from six pushes of the guest or a neighbour, shaken and without symmetry. The plane waves faded out smoothly about a cutoff of 390 eV, with Gaussian smearing of 0.01 eV, and energies are taken to zero width. The k-mesh was 2×2×1, shifted off Γ. The DFT code's search for lower electronic states ran on each final structure, and included magnetic ones. HSE06 and PBEsol repeated the main sites as single points on r²SCAN's structures, at 390 and 390 eV. The structures were scaled by 1.000 for PBEsol, which brings the pure host to that functional's own volume. There is no spin–orbit coupling, and no vibration or temperature. Neighbours are listed out to 2.30 Å, or to 1.22 times the nearest one's distance if that is more.", "known_errors": "No segregation energy has been checked against a measurement. Wider or longer cells moved ten guests' energies by 0.003 eV (3%) on average, and at most by 0.019. A search with about three times the starts, and harder shakes, changed one of 32 cases drawn at random by over 0.01 eV: an interstitial H, by 0.08. None of those guests had a lone pair.", "doubts": ["Some of these results are doubtful; see the notes after them."], "segregation_energy_on_the_site_nearest_the_fault's_middle_eV": {"r2SCAN": -0.108, "HSE06": -0.138, "PBEsol": -0.056}, "agreement": "The methods agree on the sign. They span 0.082, or 81% of their mean size.", "lowest_site_near_the_fault": {"height_ang": -1.58, "segregation_energy_eV": {"r2SCAN": -0.433, "HSE06": -0.482, "PBEsol": -0.391}}, "sites": [{"height_ang": 0.94, "segregation_energy_eV": {"r2SCAN": -0.108, "HSE06": -0.138, "PBEsol": -0.056}, "r2SCAN": {"without_the_guest": {"stacking": "cubic", "neighbours_ang": "4 Si at 1.886", "bader_charge_e": -2.89}, "neighbours_ang": "3 Si at 2.193, 1 Si at 2.299", "move_off_the_site_ang": 0.05, "bader_charge_e": -1.63, "gap_on_a_mesh_that_misses_the_band_edges_eV": 0.13}}, {"height_ang": -1.58, "segregation_energy_eV": {"r2SCAN": -0.433, "HSE06": -0.482, "PBEsol": -0.391}, "r2SCAN": {"without_the_guest": {"stacking": "cubic", "neighbours_ang": "4 Si at 1.886", "bader_charge_e": -2.89}, "neighbours_ang": "1 Si at 2.202, 1 Si at 2.212, 2 Si at 2.221", "move_off_the_site_ang": 0.02, "bader_charge_e": -1.63, "gap_on_a_mesh_that_misses_the_band_edges_eV": 0.1}}, {"height_ang": 3.46, "segregation_energy_eV": {"r2SCAN": 0.088}, "r2SCAN": {"without_the_guest": {"stacking": "hexagonal", "neighbours_ang": "3 Si at 1.884, 1 Si at 1.894", "bader_charge_e": -2.89}, "neighbours_ang": "3 Si at 2.153, 1 Si at 2.516", "move_off_the_site_ang": 0.07, "bader_charge_e": -1.61, "gap_on_a_mesh_that_misses_the_band_edges_eV": 0.33}}, {"height_ang": -4.09, "segregation_energy_eV": {"r2SCAN": -0.426}, "r2SCAN": {"without_the_guest": {"stacking": "cubic", "neighbours_ang": "4 Si at 1.886", "bader_charge_e": -2.89}, "neighbours_ang": "1 Si at 2.186, 1 Si at 2.216, 2 Si at 2.229", "move_off_the_site_ang": 0.02, "bader_charge_e": -1.64, "gap_on_a_mesh_that_misses_the_band_edges_eV": 0.08}}, {"height_ang": 13.53, "segregation_energy_eV": {"r2SCAN": 0.022}, "r2SCAN": {"without_the_guest": {"stacking": "cubic", "neighbours_ang": "4 Si at 1.886", "bader_charge_e": -2.89}, "neighbours_ang": "3 Si at 2.202, 1 Si at 2.214", "move_off_the_site_ang": 0.02, "bader_charge_e": -1.66, "gap_on_a_mesh_that_misses_the_band_edges_eV": 0.0}}, {"height_ang": -14.16, "role": "the reference", "stands_at_eV": 0.0, "r2SCAN": {"without_the_guest": {"stacking": "hexagonal", "neighbours_ang": "3 Si at 1.884, 1 Si at 1.894", "bader_charge_e": -2.89}, "neighbours_ang": "3 Si at 2.198, 1 Si at 2.233", "move_off_the_site_ang": 0.01, "bader_charge_e": -1.65, "gap_on_a_mesh_that_misses_the_band_edges_eV": 0.0}}], "relaxation_volume_at_the_reference_from_the_cell's_pressure_r2SCAN_ang3": 10.3, "clean_fault_r2SCAN": {"energy_mJ_per_m2": 2.3, "expansion_along_the_normal_ang": 0.0, "volume_for_each_site_ang3": 10.33}, "perfect_crystal_r2SCAN": {"space_group": "P6_3mc (186)", "unstrained_cell_to_which_the_indices_refer": {"a_ang": 3.079, "b_ang": 3.079, "c_ang": 15.107, "alpha": 90.0, "beta": 90.0, "gamma": 120.0}, "bulk_modulus_at_fixed_shape_and_sites_GPa": 227, "unstrained_gap_eV": 2.4}, "structures_r2SCAN": {"about": "The atoms are those nearest the guest, in Å from it, with z along the fault's normal.", "cell_ang": [[9.236, -5.332, 0.0], [0.0, 10.664, 0.0], [-1.539, -0.889, 30.214]], "at_a_height_of_0.94_ang": ["S 0.000 0.000 0.000", "Si 1.774 1.024 0.777", "Si 0.004 -2.052 0.777", "Si -1.776 1.029 0.777", "Si 0.001 0.001 -2.299", "C -1.578 -0.911 -2.493", "C 1.581 -0.912 -2.493", "C 0.001 1.825 -2.493", "C -1.555 -2.693 0.050", "C -3.109 0.000 0.050", "C 1.557 2.696 0.052", "C 3.113 0.001 0.052", "C 1.560 -2.694 0.051", "C -1.553 2.698 0.051", "C 0.002 -1.797 2.611", "C -1.555 0.900 2.611", "C 1.559 0.900 2.612", "Si 0.002 0.001 3.208"], "at_the_reference": ["S 0.000 0.000 0.000", "Si 1.794 -1.027 0.744", "Si 0.007 2.068 0.744", "Si -1.791 -1.034 0.749", "Si 0.011 0.007 -2.233", "C -1.547 -2.695 0.008", "C -3.108 0.008 0.008", "C 1.557 -2.693 0.007", "C -1.554 2.695 0.007", "C 1.566 2.697 0.007", "C 3.118 0.008 0.007", "C -1.557 -0.899 -2.549", "C -1.548 -0.894 2.565", "C 1.558 -0.893 2.561", "C 0.005 1.796 2.561", "C 1.577 -0.899 -2.549", "C 0.010 1.815 -2.549"]}, "notes_on_the_results": {"doubts": ["In HSE06 the DFT code warned of gap_may_close. That is a numerical caution on a cell with little or no gap, and not a finding.", "At some sites the cell has almost no gap, so a level is partly filled, and the guest needn't have the cell's charge.", "The lowest form found isn't the same at every site, so a lower one may have been missed at some."]}, "run_times": ["r²SCAN relaxation of the perfect crystal, in the DFT code (12 atoms): 18 s on 8 vCPUs (AMD EPYC).", "r²SCAN relaxation of a fault, with single points of it and of the perfect crystal, in the DFT code (24 atoms): 81 s on 16 vCPUs (Intel Xeon 6975P-C).", "a search of a guest's sites and forms on the learned potential PET-MAD (288 atoms): 316 s on 16 vCPUs (AMD EPYC).", "r²SCAN runs of the wide cell without a guest, in the DFT code, 2 runs (288 atoms): 27 to 174 s each on 16 vCPUs (AMD EPYC 9755, Intel Xeon).", "r²SCAN relaxation and single point of a guest at one site, in the DFT code, 42 runs (288 atoms): 258 to 3,339 s each on 16 vCPUs (AMD EPYC, AMD EPYC 9755, Intel Xeon, Intel Xeon 6975P-C, Intel Xeon Platinum 8488C).", "HSE06 single points on r²SCAN's structures, in the DFT code (288 atoms): 69 s on one H100.", "PBEsol search for the perfect crystal's volume, in the DFT code (12 atoms): 4 s on 8 vCPUs (AMD EPYC).", "PBEsol single points on r²SCAN's structures, in the DFT code, 3 runs (288 atoms): 168 to 253 s each on 16 vCPUs (AMD EPYC, AMD EPYC 9755, Intel Xeon)."]}